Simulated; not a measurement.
{"series": "Reactions of Rh(hfac)(CO)2 in the gas: exchange at Rh–hfac", "what_changes": "the other molecule", "about": "These values are gathered from the members' own records, and the series may have further members that aren't given here. A pair of members is compared in the methods that have both. The methods disagree on it if two put it in opposite orders, each by more than any stated margin, and it's otherwise too close to tell if one is within that margin. Signs are counted likewise. A percentage is null where the mean size is within the margin. Agreement between methods doesn't show that they're right.", "quantities": [{"quantity": "the reaction's enthalpy at 298 K, in kJ/mol", "methods_and_checks": ["Single points in def2-TZVPD in PySCF, on ωB97X-D3(BJ) structures (or in a few cases ωB97X-V's) that the learned potential OrbMol-v2 proposed, with harmonic thermal terms. Each is one reaction of free molecules in the gas, which was listed by rule, and the pair may react faster in another way. Against measurements on small molecules, ωB97M-V missed three of our five marks. Its reaction enthalpies are off by 7 kJ/mol on average (8%) in 27 cases with no transition metal, which passed, and by 20 (24%) in 14 with one, which missed. Its 16 rates of abstraction are off threefold on average, which passed. Its 12 other rates are off twentyfold, and their changes between like cases by 106%, which missed. The worst are its only two of transition metals: Ti(NMe2)4 with NH3 is ten million times too slow, for no known reason, and Fe(CO)4 with H2, which changes spin, 20,000 times too fast. Its 20 activation energies are off by 7 kJ/mol (42%), which missed. In that order CCSD(T), which lacks that Ti case, is off by 6%, 16%, elevenfold, eightfold and 21%. Four more cases have no calculated rate. Nearly all the rates are of silanes and germanes, and none is of Mo, W, Ru, Rh or Ir, nor of an exchange between centres, a silylation, an addition to an oxo or a transfer of O."], "members": [{"member": "Rh(hfac)(CO)2 + (CH3)2NNH2 → Rh(CH3N(CH3)NH)(CO)2 + Hhfac (hfac is hexafluoroacetylacetonate, C5HO2F6)", "note": "Its own record has doubts.", "ωB97M-V": 73.8, "PW6B95-D3(BJ)": 68.2, "PBE0-D3(BJ)": 61.1, "r²SCAN-D4": 57.9}, {"member": "Rh(hfac)(CO)2 + (CH3)3CNH2 → Rh((CH3)3CNH)(CO)2 + Hhfac (hfac is hexafluoroacetylacetonate, C5HO2F6)", "ωB97M-V": 160.9, "PW6B95-D3(BJ)": 151.7, "PBE0-D3(BJ)": 143.1, "r²SCAN-D4": 141.7}, {"member": "Rh(hfac)(CO)2 + Al(CH3)2Cl → RhCl(CO)2 + Al(hfac)(CH3)2 (hfac is hexafluoroacetylacetonate, C5HO2F6)", "note": "Its own record has doubts.", "ωB97M-V": 0.3, "PW6B95-D3(BJ)": -4.9, "PBE0-D3(BJ)": -4.0, "r²SCAN-D4": -1.7}, {"member": "Rh(hfac)(CO)2 + Al(CH3)3 → Rh(CH3)(CO)2 + Al(hfac)(CH3)2 (hfac is hexafluoroacetylacetonate, C5HO2F6)", "note": "Its own record has doubts.", "ωB97M-V": -33.8, "PW6B95-D3(BJ)": -37.7, "PBE0-D3(BJ)": -36.3, "r²SCAN-D4": -34.8}, {"member": "Rh(hfac)(CO)2 + AlCl3 → RhCl(CO)2 + Al(hfac)Cl2 (hfac is hexafluoroacetylacetonate, C5HO2F6)", "note": "Its own record has doubts.", "ωB97M-V": -22.6, "PW6B95-D3(BJ)": -27.8, "PBE0-D3(BJ)": -28.0, "r²SCAN-D4": -25.2}, {"member": "Rh(hfac)(CO)2 + AlH(CH3)2 → RhH(CO)2 + Al(hfac)(CH3)2 (hfac is hexafluoroacetylacetonate, C5HO2F6)", "note": "Its own record has doubts.", "ωB97M-V": -91.7, "PW6B95-D3(BJ)": -93.6, "PBE0-D3(BJ)": -90.3, "r²SCAN-D4": -81.9}, {"member": "Rh(hfac)(CO)2 + AlH3 → RhH(CO)2 + AlH2(hfac) (hfac is hexafluoroacetylacetonate, C5HO2F6)", "note": "Its own record has doubts.", "ωB97M-V": -84.8, "PW6B95-D3(BJ)": -88.6, "PBE0-D3(BJ)": -84.9, "r²SCAN-D4": -76.3}, {"member": "Rh(hfac)(CO)2 + BCl3 → RhCl(CO)2 + BCl2OC(CF3)(CHC(CF3)(O)) (hfac is hexafluoroacetylacetonate, C5HO2F6)", "ωB97M-V": 29.7, "PW6B95-D3(BJ)": 30.1, "PBE0-D3(BJ)": 25.8, "r²SCAN-D4": 33.7}, {"member": "Rh(hfac)(CO)2 + BH3 → RhH(CO)2 + BH2OC(CF3)(CHC(CF3)(O)) (hfac is hexafluoroacetylacetonate, C5HO2F6)", "note": "Its own record has doubts.", "ωB97M-V": 3.8, "PW6B95-D3(BJ)": -2.9, "PBE0-D3(BJ)": -3.1, "r²SCAN-D4": 14.8}, {"member": "Rh(hfac)(CO)2 + CH3CH(CH3)OH → Rh(CH3CH(CH3)O)(CO)2 + Hhfac (hfac is hexafluoroacetylacetonate, C5HO2F6)", "note": "Its own record has doubts.", "ωB97M-V": 134.4, "PW6B95-D3(BJ)": 130.5, "PBE0-D3(BJ)": 124.7, "r²SCAN-D4": 122.9}, {"member": "Rh(hfac)(CO)2 + CH3OH → Rh(CH3O)(CO)2 + Hhfac (hfac is hexafluoroacetylacetonate, C5HO2F6)", "note": "Its own record has doubts.", "ωB97M-V": 143.1, "PW6B95-D3(BJ)": 139.2, "PBE0-D3(BJ)": 134.4, "r²SCAN-D4": 133.2}, {"member": "Rh(hfac)(CO)2 + H2O2 → Rh(OOH)(CO)2 + Hhfac (hfac is hexafluoroacetylacetonate, C5HO2F6)", "note": "Its own record has doubts.", "ωB97M-V": 103.1, "PW6B95-D3(BJ)": 98.6, "PBE0-D3(BJ)": 96.6, "r²SCAN-D4": 86.7}, {"member": "Rh(hfac)(CO)2 + HCOOH → Rh(HCOO)(CO)2 + Hhfac (hfac is hexafluoroacetylacetonate, C5HO2F6)", "note": "Its own record has doubts.", "ωB97M-V": 52.3, "PW6B95-D3(BJ)": 52.4, "PBE0-D3(BJ)": 52.0, "r²SCAN-D4": 50.7}, {"member": "Rh(hfac)(CO)2 + HCl → RhCl(CO)2 + Hhfac (hfac is hexafluoroacetylacetonate, C5HO2F6)", "ωB97M-V": 85.8, "PW6B95-D3(BJ)": 81.8, "PBE0-D3(BJ)": 76.3, "r²SCAN-D4": 86.4}, {"member": "Rh(hfac)(CO)2 + HI → RhI(CO)2 + Hhfac (hfac is hexafluoroacetylacetonate, C5HO2F6)", "ωB97M-V": 57.8, "PW6B95-D3(BJ)": 50.2, "PBE0-D3(BJ)": 43.8, "r²SCAN-D4": 58.8}, {"member": "Rh(hfac)(CO)2 + HN(CH3)2 → Rh(N(CH3)2)(CO)2 + Hhfac (hfac is hexafluoroacetylacetonate, C5HO2F6)", "ωB97M-V": 159.7, "PW6B95-D3(BJ)": 149.3, "PBE0-D3(BJ)": 139.8, "r²SCAN-D4": 135.5}, {"member": "Rh(hfac)(CO)2 + N2H4 → Rh(NH2NH)(CO)2 + Hhfac (hfac is hexafluoroacetylacetonate, C5HO2F6)", "ωB97M-V": 81.2, "PW6B95-D3(BJ)": 75.1, "PBE0-D3(BJ)": 68.4, "r²SCAN-D4": 66.3}, {"member": "Rh(hfac)(CO)2 + Si2H6 → Rh(SiH3)(CO)2 + SiH3OC(CF3)(CHC(CF3)(O)) (hfac is hexafluoroacetylacetonate, C5HO2F6)", "ωB97M-V": 53.4, "PW6B95-D3(BJ)": 55.5, "PBE0-D3(BJ)": 68.6, "r²SCAN-D4": 81.6}, {"member": "Rh(hfac)(CO)2 + Si2H6 → RhH(CO)2 + CF3C(O)CHC(CF3)OSiH2SiH3 (hfac is hexafluoroacetylacetonate, C5HO2F6)", "ωB97M-V": 113.6, "PW6B95-D3(BJ)": 115.8, "PBE0-D3(BJ)": 122.7, "r²SCAN-D4": 140.2}, {"member": "Rh(hfac)(CO)2 + SiH(CH3)3 → RhH(CO)2 + Si(CH3)3(OC(CF3)(CHC(CF3)(O))) (hfac is hexafluoroacetylacetonate, C5HO2F6)", "ωB97M-V": 78.1, "PW6B95-D3(BJ)": 82.7, "PBE0-D3(BJ)": 88.5, "r²SCAN-D4": 104.5}, {"member": "Rh(hfac)(CO)2 + SiH2Cl2 → Rh(SiHCl2)(CO)2 + Hhfac (hfac is hexafluoroacetylacetonate, C5HO2F6)", "note": "Its own record has doubts.", "ωB97M-V": 92.3, "PW6B95-D3(BJ)": 88.6, "PBE0-D3(BJ)": 84.1, "r²SCAN-D4": 102.0}, {"member": "Rh(hfac)(CO)2 + SiH2Cl2 → RhCl(CO)2 + SiH2ClOC(CF3)(CHC(CF3)(O)) (hfac is hexafluoroacetylacetonate, C5HO2F6)", "note": "Its own record has doubts.", "ωB97M-V": 108.9, "PW6B95-D3(BJ)": 108.1, "PBE0-D3(BJ)": 111.2, "r²SCAN-D4": 119.3}, {"member": "Rh(hfac)(CO)2 + SiH2Cl2 → RhH(CO)2 + SiHCl2OC(CF3)(CHC(CF3)(O)) (hfac is hexafluoroacetylacetonate, C5HO2F6)", "ωB97M-V": 93.7, "PW6B95-D3(BJ)": 98.4, "PBE0-D3(BJ)": 104.5, "r²SCAN-D4": 120.2}, {"member": "Rh(hfac)(CO)2 + SiH2I2 → RhI(CO)2 + SiH2IOC(CF3)(CHC(CF3)(O)) (hfac is hexafluoroacetylacetonate, C5HO2F6)", "ωB97M-V": 69.3, "PW6B95-D3(BJ)": 69.0, "PBE0-D3(BJ)": 74.0, "r²SCAN-D4": 81.8}, {"member": "Rh(hfac)(CO)2 + SiH3N(CH3)2 → Rh(N(CH3)2)(CO)2 + SiH3OC(CF3)(CHC(CF3)(O)) (hfac is hexafluoroacetylacetonate, C5HO2F6)", "ωB97M-V": 153.6, "PW6B95-D3(BJ)": 142.9, "PBE0-D3(BJ)": 143.0, "r²SCAN-D4": 136.8}, {"member": "Rh(hfac)(CO)2 + SiH4 → Rh(SiH3)(CO)2 + Hhfac (hfac is hexafluoroacetylacetonate, C5HO2F6)", "note": "Its own record has doubts.", "ωB97M-V": 112.8, "PW6B95-D3(BJ)": 106.6, "PBE0-D3(BJ)": 101.1, "r²SCAN-D4": 123.5}, {"member": "Rh(hfac)(CO)2 + SiHCl3 → Rh(SiCl3)(CO)2 + Hhfac (hfac is hexafluoroacetylacetonate, C5HO2F6)", "note": "Its own record has doubts.", "ωB97M-V": 91.4, "PW6B95-D3(BJ)": 87.6, "PBE0-D3(BJ)": 83.9, "r²SCAN-D4": 102.8}, {"member": "Rh(hfac)(CO)2 + Zn(C2H5)2 → Rh(C2H5)(CO)2 + Zn(C2H5)(hfac) (hfac is hexafluoroacetylacetonate, C5HO2F6)", "ωB97M-V": -3.2, "PW6B95-D3(BJ)": -8.3, "PBE0-D3(BJ)": -7.8, "r²SCAN-D4": -6.4}], "agreement": {"margin": 4.0, "all methods": {"on_each_member's_sign": {"agree": 25, "disagree": 0, "too_close_to_tell": 3}, "on_each_pair's_order": {"agree": 337, "disagree": 17, "too_close_to_tell": 24}}, "PW6B95-D3(BJ) against ωB97M-V": {"on_each_member's_sign": {"agree": 25, "disagree": 0, "too_close_to_tell": 3}, "on_each_pair's_order": {"agree": 362, "disagree": 1, "too_close_to_tell": 15}, "mean_difference": -3.51, "mean_absolute_difference_as_percent_of_the_mean_size": 5.5, "mean_absolute_difference_in_changes_between_members_as_percent_of_their_mean_size": 5.9}, "PBE0-D3(BJ) against ωB97M-V": {"on_each_member's_sign": {"agree": 25, "disagree": 0, "too_close_to_tell": 3}, "on_each_pair's_order": {"agree": 353, "disagree": 9, "too_close_to_tell": 16}, "mean_difference": -4.42, "mean_absolute_difference_as_percent_of_the_mean_size": 10.1, "mean_absolute_difference_in_changes_between_members_as_percent_of_their_mean_size": 12.9}, "r²SCAN-D4 against ωB97M-V": {"on_each_member's_sign": {"agree": 25, "disagree": 0, "too_close_to_tell": 3}, "on_each_pair's_order": {"agree": 340, "disagree": 13, "too_close_to_tell": 25}, "mean_difference": 2.08, "mean_absolute_difference_as_percent_of_the_mean_size": 14.7, "mean_absolute_difference_in_changes_between_members_as_percent_of_their_mean_size": 22.1}}}, {"quantity": "the enthalpy of the fastest path's highest saddle over the free reactants at 298 K, in kJ/mol", "methods_and_checks": ["Single points in def2-TZVPD in PySCF, on ωB97X-D3(BJ) structures (or in a few cases ωB97X-V's) that the learned potential OrbMol-v2 proposed, with harmonic thermal terms. Each is one reaction of free molecules in the gas, which was listed by rule, and the pair may react faster in another way. Against measurements on small molecules, ωB97M-V missed three of our five marks. Its reaction enthalpies are off by 7 kJ/mol on average (8%) in 27 cases with no transition metal, which passed, and by 20 (24%) in 14 with one, which missed. Its 16 rates of abstraction are off threefold on average, which passed. Its 12 other rates are off twentyfold, and their changes between like cases by 106%, which missed. The worst are its only two of transition metals: Ti(NMe2)4 with NH3 is ten million times too slow, for no known reason, and Fe(CO)4 with H2, which changes spin, 20,000 times too fast. Its 20 activation energies are off by 7 kJ/mol (42%), which missed. In that order CCSD(T), which lacks that Ti case, is off by 6%, 16%, elevenfold, eightfold and 21%. Four more cases have no calculated rate. Nearly all the rates are of silanes and germanes, and none is of Mo, W, Ru, Rh or Ir, nor of an exchange between centres, a silylation, an addition to an oxo or a transfer of O."], "members": [{"member": "Rh(hfac)(CO)2 + (CH3)2NNH2 → Rh(CH3N(CH3)NH)(CO)2 + Hhfac (hfac is hexafluoroacetylacetonate, C5HO2F6)", "note": "Its own record has doubts.", "ωB97M-V": 40.3, "PW6B95-D3(BJ)": 40.8, "PBE0-D3(BJ)": 42.7, "r²SCAN-D4": 35.4}, {"member": "Rh(hfac)(CO)2 + Al(CH3)2Cl → RhCl(CO)2 + Al(hfac)(CH3)2 (hfac is hexafluoroacetylacetonate, C5HO2F6)", "note": "Its own record has doubts.", "ωB97M-V": -52.2, "PW6B95-D3(BJ)": -46.0, "PBE0-D3(BJ)": -43.0, "r²SCAN-D4": -48.1}, {"member": "Rh(hfac)(CO)2 + Al(CH3)3 → Rh(CH3)(CO)2 + Al(hfac)(CH3)2 (hfac is hexafluoroacetylacetonate, C5HO2F6)", "note": "Its own record has doubts.", "ωB97M-V": -18.7, "PW6B95-D3(BJ)": -14.2, "PBE0-D3(BJ)": -12.1, "r²SCAN-D4": -19.1}, {"member": "Rh(hfac)(CO)2 + AlCl3 → RhCl(CO)2 + Al(hfac)Cl2 (hfac is hexafluoroacetylacetonate, C5HO2F6)", "note": "Its own record has doubts.", "ωB97M-V": -82.4, "PW6B95-D3(BJ)": -74.6, "PBE0-D3(BJ)": -71.9, "r²SCAN-D4": -72.7}, {"member": "Rh(hfac)(CO)2 + AlH(CH3)2 → RhH(CO)2 + Al(hfac)(CH3)2 (hfac is hexafluoroacetylacetonate, C5HO2F6)", "note": "Its own record has doubts.", "ωB97M-V": -30.9, "PW6B95-D3(BJ)": -30.5, "PBE0-D3(BJ)": -27.7, "r²SCAN-D4": -30.7}, {"member": "Rh(hfac)(CO)2 + AlH3 → RhH(CO)2 + AlH2(hfac) (hfac is hexafluoroacetylacetonate, C5HO2F6)", "note": "Its own record has doubts.", "ωB97M-V": -120.0, "PW6B95-D3(BJ)": -125.5, "PBE0-D3(BJ)": -122.1, "r²SCAN-D4": -122.8}, {"member": "Rh(hfac)(CO)2 + BCl3 → RhCl(CO)2 + BCl2OC(CF3)(CHC(CF3)(O)) (hfac is hexafluoroacetylacetonate, C5HO2F6)", "ωB97M-V": 9.6, "PW6B95-D3(BJ)": 24.6, "PBE0-D3(BJ)": 24.0, "r²SCAN-D4": 28.1}, {"member": "Rh(hfac)(CO)2 + BH3 → RhH(CO)2 + BH2OC(CF3)(CHC(CF3)(O)) (hfac is hexafluoroacetylacetonate, C5HO2F6)", "note": "Its own record has doubts.", "ωB97M-V": -31.1, "PW6B95-D3(BJ)": -34.7, "PBE0-D3(BJ)": -40.9, "r²SCAN-D4": -41.7}, {"member": "Rh(hfac)(CO)2 + CH3CH(CH3)OH → Rh(CH3CH(CH3)O)(CO)2 + Hhfac (hfac is hexafluoroacetylacetonate, C5HO2F6)", "note": "Its own record has doubts.", "ωB97M-V": 130.9, "PW6B95-D3(BJ)": 134.4, "PBE0-D3(BJ)": 133.3, "r²SCAN-D4": 132.7}, {"member": "Rh(hfac)(CO)2 + HCOOH → Rh(HCOO)(CO)2 + Hhfac (hfac is hexafluoroacetylacetonate, C5HO2F6)", "note": "Its own record has doubts.", "ωB97M-V": 16.5, "PW6B95-D3(BJ)": 21.2, "PBE0-D3(BJ)": 14.0, "r²SCAN-D4": 9.9}, {"member": "Rh(hfac)(CO)2 + HCl → RhCl(CO)2 + Hhfac (hfac is hexafluoroacetylacetonate, C5HO2F6)", "ωB97M-V": 53.8, "PW6B95-D3(BJ)": 55.8, "PBE0-D3(BJ)": 52.1, "r²SCAN-D4": 51.3}, {"member": "Rh(hfac)(CO)2 + HI → RhI(CO)2 + Hhfac (hfac is hexafluoroacetylacetonate, C5HO2F6)", "ωB97M-V": 60.9, "PW6B95-D3(BJ)": 59.5, "PBE0-D3(BJ)": 57.1, "r²SCAN-D4": 63.0}, {"member": "Rh(hfac)(CO)2 + Si2H6 → Rh(SiH3)(CO)2 + SiH3OC(CF3)(CHC(CF3)(O)) (hfac is hexafluoroacetylacetonate, C5HO2F6)", "ωB97M-V": 76.3, "PW6B95-D3(BJ)": 79.2, "PBE0-D3(BJ)": 91.8, "r²SCAN-D4": 94.0}, {"member": "Rh(hfac)(CO)2 + Si2H6 → RhH(CO)2 + CF3C(O)CHC(CF3)OSiH2SiH3 (hfac is hexafluoroacetylacetonate, C5HO2F6)", "ωB97M-V": 102.1, "PW6B95-D3(BJ)": 104.1, "PBE0-D3(BJ)": 111.6, "r²SCAN-D4": 114.5}, {"member": "Rh(hfac)(CO)2 + SiH(CH3)3 → RhH(CO)2 + Si(CH3)3(OC(CF3)(CHC(CF3)(O))) (hfac is hexafluoroacetylacetonate, C5HO2F6)", "ωB97M-V": 88.9, "PW6B95-D3(BJ)": 91.4, "PBE0-D3(BJ)": 95.7, "r²SCAN-D4": 98.8}, {"member": "Rh(hfac)(CO)2 + SiH2Cl2 → Rh(SiHCl2)(CO)2 + Hhfac (hfac is hexafluoroacetylacetonate, C5HO2F6)", "note": "Its own record has doubts.", "ωB97M-V": 89.6, "PW6B95-D3(BJ)": 96.8, "PBE0-D3(BJ)": 86.3, "r²SCAN-D4": 81.9}, {"member": "Rh(hfac)(CO)2 + SiH2Cl2 → RhCl(CO)2 + SiH2ClOC(CF3)(CHC(CF3)(O)) (hfac is hexafluoroacetylacetonate, C5HO2F6)", "note": "Its own record has doubts.", "ωB97M-V": 88.1, "PW6B95-D3(BJ)": 87.5, "PBE0-D3(BJ)": 90.7, "r²SCAN-D4": 92.2}, {"member": "Rh(hfac)(CO)2 + SiH2Cl2 → RhH(CO)2 + SiHCl2OC(CF3)(CHC(CF3)(O)) (hfac is hexafluoroacetylacetonate, C5HO2F6)", "ωB97M-V": 79.2, "PW6B95-D3(BJ)": 78.6, "PBE0-D3(BJ)": 77.5, "r²SCAN-D4": 80.9}, {"member": "Rh(hfac)(CO)2 + SiH2I2 → RhI(CO)2 + SiH2IOC(CF3)(CHC(CF3)(O)) (hfac is hexafluoroacetylacetonate, C5HO2F6)", "ωB97M-V": 65.6, "PW6B95-D3(BJ)": 58.8, "PBE0-D3(BJ)": 66.3, "r²SCAN-D4": 74.5}, {"member": "Rh(hfac)(CO)2 + SiHCl3 → Rh(SiCl3)(CO)2 + Hhfac (hfac is hexafluoroacetylacetonate, C5HO2F6)", "note": "Its own record has doubts.", "ωB97M-V": 85.5, "PW6B95-D3(BJ)": 94.2, "PBE0-D3(BJ)": 84.7, "r²SCAN-D4": 81.7}, {"member": "Rh(hfac)(CO)2 + Zn(C2H5)2 → Rh(C2H5)(CO)2 + Zn(C2H5)(hfac) (hfac is hexafluoroacetylacetonate, C5HO2F6)", "ωB97M-V": 13.0, "PW6B95-D3(BJ)": 13.5, "PBE0-D3(BJ)": 12.4, "r²SCAN-D4": -1.1}], "agreement": {"margin": 4.0, "all methods": {"on_each_member's_sign": {"agree": 20, "disagree": 0, "too_close_to_tell": 1}, "on_each_pair's_order": {"agree": 189, "disagree": 6, "too_close_to_tell": 15}}, "PW6B95-D3(BJ) against ωB97M-V": {"on_each_member's_sign": {"agree": 21, "disagree": 0}, "on_each_pair's_order": {"agree": 196, "disagree": 0, "too_close_to_tell": 14}, "mean_difference": 2.38, "mean_absolute_difference_as_percent_of_the_mean_size": 6.5, "mean_absolute_difference_in_changes_between_members_as_percent_of_their_mean_size": 7.5}, "PBE0-D3(BJ) against ωB97M-V": {"on_each_member's_sign": {"agree": 21, "disagree": 0}, "on_each_pair's_order": {"agree": 194, "disagree": 3, "too_close_to_tell": 13}, "mean_difference": 2.74, "mean_absolute_difference_as_percent_of_the_mean_size": 8.2, "mean_absolute_difference_in_changes_between_members_as_percent_of_their_mean_size": 9.7}, "r²SCAN-D4 against ωB97M-V": {"on_each_member's_sign": {"agree": 20, "disagree": 0, "too_close_to_tell": 1}, "on_each_pair's_order": {"agree": 194, "disagree": 3, "too_close_to_tell": 13}, "mean_difference": 1.8, "mean_absolute_difference_as_percent_of_the_mean_size": 10.8, "mean_absolute_difference_in_changes_between_members_as_percent_of_their_mean_size": 13.3}}}]}